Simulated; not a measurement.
{"material": "P6₃/mmc WSe₂(0001) on P6₃mc CdS(0001)A", "family": "junctions of semiconductors and insulators", "design": {"substrate": "CdS", "film": "WSe2", "fit": 1}, "method": "One abrupt interface between two stoichiometric slabs in vacuum, at 0 K, with the film strained to the substrate. Each crystal was relaxed beforehand in r²SCAN+rVV10 in VASP. The learned potential PET-MAD ranked its faces and endings, and with D3 chose the arrangement, and but for a ferromagnet set the film's thinning and inner displacements and each slab's far face, which DFT holds as they are. r²SCAN+rVV10 in our DFT code (PAW, 480 eV, dipole correction) relaxed up to 6 Å on each side of the interface, and the same atoms of each slab alone, for up to three pairs of endings. The values are those of the pair with the highest work of separation less what its two cuts cost in the potential. Band edges are those of the unstrained bulk crystals in HSE06, plus any spin–orbit shift from r²SCAN in VASP, lined up by the atoms' potentials in each slab's middle, and followed to the interface along any field there.", "check_against_measurements": {"summary": "The valence offsets were compared with published measurements on 103 pairs, whatever face was measured, and the conduction offsets on 40, many of them derived from measured gaps. They were 0.91 and 0.93 eV off (root mean square). Half of the valence offsets were within 0.38 eV, but 19 missed by over 1 eV, and the worst by 3.9 eV. Sorted afterwards, those with a face that is said to be made neutral by a partly filled plane, or with a warning of a field, did no better than predicting no change, and those with a gap of over 6 eV were about 1.2 eV off. The work and the dipole are unchecked. About a fifth of the library was added after this comparison: most of its magnets, ordered alloys and semimetals, every crystal of over 24 atoms, and those with Pr, Nd or a noble gas.", "properties": {"valence offset": {"bar": "missed, with a mean error in a change of 0.92 eV, against a bar of 0.35 and 1.76 for predicting no change", "least_change_taken_as_resolved": "0.95 eV"}, "conduction offset": {"bar": "missed, with a mean error in a change of 0.70 eV, against a bar of 0.35 and 1.42 for predicting no change", "least_change_taken_as_resolved": "0.95 eV"}}}, "warnings": ["CdS's bare levels, and so the dipole, are those of its partly filled plane, and may be far from a real surface's.", "Nothing tests whether the two crystals would react, or whether this interface could be grown. Other faces, endings or oxygen contents can give very different values."], "caution": "Some of these results are doubtful; see the notes after them.", "substrate": {"formula": "CdS", "space_group": "P6_3mc", "lattice_lengths_A": [4.149, 4.149, 6.761], "face": "(0001)A", "cells_in_the_ending": 4, "outer_planes_before_relaxing": "S, Cd₄ at 2.5 Å", "hse06_gap_eV": 2.19, "spin_orbit_coupling_included": true, "bare_ionisation_energy_eV": 6.66, "bare_electron_affinity_eV": 4.47}, "film": {"formula": "WSe2", "space_group": "P6_3/mmc", "lattice_lengths_A": [3.299, 3.299, 13.083], "face": "(0001)", "cells_in_the_ending": 1, "outer_planes_before_relaxing": "Se, W at 1.7 Å", "hse06_gap_eV": 1.42, "spin_orbit_coupling_included": true, "bare_ionisation_energy_eV": 4.86, "bare_electron_affinity_eV": 3.44}, "fit": "7 cells of WSe₂(0001) on 4 of CdS(0001)A, with [41-50] along [11-20], in 59.6 Å² and 140 atoms; the film is strained by −4.9% and −4.9% in the plane and +3.5% along its normal", "values": {"valence_offset_eV": 1.83, "conduction_offset_eV": 1.05, "work_of_separation_J_per_m2": 0.22, "shortest_distance_across_A": 3.19, "interface_dipole_eV": 0.03, "alignment": "staggered (type II), with the lower conduction edge in CdS and the higher valence edge in WSe₂"}, "standard_errors": {"valence_offset_eV": 0.2, "conduction_offset_eV": 0.2}, "definitions": {"valence_offset_eV": "The film's valence edge less the substrate's.", "conduction_offset_eV": "The film's conduction edge less the substrate's.", "work_of_separation_J_per_m2": "The energy to part the interface into two relaxed slabs, with the film still strained.", "shortest_distance_across_A": "The shortest distance between an atom of the substrate and one of the film.", "interface_dipole_eV": "How far joining raises the film's levels against the substrate's, from where a common vacuum level puts them.", "standard_errors": "Rough allowances for tied endings, a field in a slab or charge in r²SCAN's bands. They aren't statistical, and leave out the method's own error."}, "search": ["the learned potential PET-MAD, with D3's dispersion, relaxed 32 placings, and has a work of separation of 0.26 J/m² for this one", "CdS(0001)A is made neutral by a partly filled outer plane, and ends, before relaxing and in 4 cells of its face, in S, Cd₄ at 2.5 Å", "WSe₂ ends, before relaxing and in one cell of its face, in Se, W at 1.7 Å"], "other_endings": [], "bonding": "shortest distance across 3.19 Å (Se–S, the film's atom first); contacts within 1.17 times their covalent radii and 0.7 Å of both atoms' shortest: none", "structure": {"cell_A": [[8.298, 0.0, 0.0], [-4.149, 7.187, 0.0], [0.0, 0.0, 64.0]], "symbols": "S S S Cd Cd Cd Cd S S S S Cd Cd Cd Cd S S S S Cd Cd Cd Cd S S S S Cd Cd Cd Cd S S S S Cd Cd Cd Cd S S S S Cd Cd Cd Cd S S S S Cd Cd Cd Cd S Se W Se Se W Se Se W Se Se W Se Se W Se Se W Se Se W Se Se W Se Se W Se Se W Se Se W Se Se W Se Se W Se Se W Se Se W Se Se W Se Se W Se Se W Se Se W Se Se W Se Se W Se Se W Se Se W Se Se W Se Se W Se Se W Se Se W Se Se W Se", "substrate_atoms": 56, "positions_from_the_learned_potential_A": [[4.18, 4.82, 7.42], [2.06, 1.14, 7.41], [-0.06, 4.82, 7.41], [2.06, 5.55, 8.39], [3.75, 2.62, 8.39], [-2.09, 5.99, 8.37], [0.37, 2.62, 8.4], [2.07, 6.0, 10.88], [4.15, 2.4, 10.88], [-2.08, 5.99, 10.94], [-0.01, 2.4, 10.89], [6.21, 1.2, 11.72], [4.15, 4.8, 11.72], [2.07, 1.19, 11.72], [-0.02, 4.8, 11.72], [6.22, 1.2, 14.26], [4.15, 4.79, 14.26], [2.07, 1.2, 14.26], [-0.0, 4.79, 14.26], [2.07, 5.99, 15.1], [4.15, 2.4, 15.1], [-2.07, 5.99, 15.1], [-0.0, 2.4, 15.1], [2.07, 5.99, 17.64], [4.15, 2.4, 17.64], [-2.07, 5.99, 17.64], [-0.0, 2.4, 17.64], [6.22, 1.2, 18.48], [4.15, 4.79, 18.48], [2.07, 1.2, 18.48], [-0.0, 4.79, 18.48], [6.22, 1.2, 21.02], [4.15, 4.79, 21.02], [2.07, 1.2, 21.02], [-0.0, 4.79, 21.02], [2.07, 5.99, 21.86], [4.15, 2.4, 21.86], [-2.07, 5.99, 21.86], [-0.0, 2.4, 21.86], [2.07, 5.99, 24.4], [4.15, 2.4, 24.4], [-2.07, 5.99, 24.4], [-0.0, 2.4, 24.4], [6.22, 1.2, 25.47], [4.13, 4.78, 25.12], [2.07, 1.22, 25.12], [0.02, 4.78, 25.12], [6.23, 1.2, 28.21], [4.14, 4.8, 27.64], [2.1, 1.2, 27.64], [-0.0, 4.78, 27.64], [2.06, 5.8, 28.76], [3.99, 2.51, 28.77], [-2.07, 5.99, 27.87], [0.18, 2.48, 28.76], [2.08, 3.59, 30.16], [4.48, 1.56, 56.59], [6.25, 1.21, 54.85], [4.48, 1.55, 53.13], [6.25, 1.21, 49.76], [4.47, 1.55, 48.03], [6.24, 1.21, 46.3], [4.47, 1.55, 42.99], [6.25, 1.21, 41.26], [4.47, 1.55, 39.53], [-0.3, 0.87, 36.25], [6.23, 1.21, 34.51], [-0.29, 0.86, 32.78], [1.52, 0.53, 56.59], [3.29, 0.18, 54.85], [1.51, 0.52, 53.13], [3.28, 0.18, 49.76], [1.5, 0.52, 48.03], [3.28, 0.18, 46.3], [1.5, 0.52, 42.99], [3.28, 0.18, 41.26], [1.5, 0.52, 39.53], [0.9, 7.02, 36.25], [3.27, 0.17, 34.53], [0.89, 7.02, 32.78], [-0.26, 5.66, 56.59], [1.51, 5.32, 54.85], [-0.26, 5.66, 53.13], [1.5, 5.31, 49.76], [-0.28, 5.65, 48.03], [1.5, 5.31, 46.3], [-0.27, 5.66, 42.99], [1.5, 5.31, 41.26], [-0.27, 5.66, 39.53], [3.26, 4.97, 36.24], [1.48, 5.32, 34.52], [3.28, 4.98, 32.8], [2.7, 6.69, 56.59], [4.48, 6.34, 54.85], [2.7, 6.68, 53.13], [4.47, 6.34, 49.76], [2.69, 6.68, 48.03], [4.47, 6.34, 46.3], [2.69, 6.68, 42.99], [4.47, 6.34, 41.26], [2.69, 6.68, 39.53], [-2.07, 6.0, 36.26], [4.46, 6.35, 34.53], [-2.07, 6.0, 32.78], [5.07, 4.64, 56.59], [-1.45, 4.29, 54.85], [5.07, 4.63, 53.13], [-1.46, 4.29, 49.76], [5.06, 4.63, 48.03], [-1.46, 4.29, 46.3], [5.06, 4.63, 42.99], [-1.46, 4.29, 41.26], [5.06, 4.63, 39.53], [0.3, 3.94, 36.24], [-1.49, 4.29, 34.53], [0.29, 3.95, 32.8], [-0.86, 2.58, 56.59], [0.92, 2.24, 54.85], [-0.86, 2.58, 53.13], [0.91, 2.23, 49.76], [-0.87, 2.57, 48.03], [0.91, 2.23, 46.3], [-0.87, 2.58, 42.99], [0.91, 2.23, 41.26], [-0.87, 2.58, 39.53], [2.67, 1.89, 36.24], [0.89, 2.23, 34.52], [2.68, 1.87, 32.8], [2.11, 3.61, 56.59], [3.88, 3.26, 54.85], [2.11, 3.6, 53.13], [3.87, 3.26, 49.76], [2.1, 3.6, 48.03], [3.87, 3.26, 46.3], [2.1, 3.6, 42.99], [3.87, 3.26, 41.26], [2.1, 3.6, 39.53], [5.63, 2.91, 36.25], [3.86, 3.26, 34.52], [5.63, 2.92, 32.78]], "relaxed_positions_A": [[4.18, 4.82, 7.42], [2.06, 1.14, 7.41], [-0.06, 4.82, 7.41], [2.06, 5.55, 8.39], [3.75, 2.62, 8.39], [-2.09, 5.99, 8.37], [0.37, 2.62, 8.4], [2.07, 6.0, 10.88], [4.15, 2.4, 10.88], [-2.08, 5.99, 10.94], [-0.01, 2.4, 10.89], [6.21, 1.2, 11.72], [4.15, 4.8, 11.72], [2.07, 1.19, 11.72], [-0.02, 4.8, 11.72], [6.22, 1.2, 14.26], [4.15, 4.79, 14.26], [2.07, 1.2, 14.26], [0.0, 4.79, 14.26], [2.07, 5.99, 15.1], [4.15, 2.4, 15.1], [-2.07, 5.99, 15.1], [0.0, 2.4, 15.1], [2.07, 5.99, 17.64], [4.15, 2.4, 17.64], [-2.07, 5.99, 17.64], [0.0, 2.4, 17.64], [6.22, 1.2, 18.48], [4.15, 4.79, 18.48], [2.07, 1.2, 18.48], [0.0, 4.79, 18.48], [6.22, 1.2, 21.02], [4.15, 4.79, 21.02], [2.07, 1.2, 21.02], [0.0, 4.79, 21.02], [2.07, 5.99, 21.86], [4.15, 2.4, 21.86], [-2.07, 5.99, 21.86], [0.0, 2.4, 21.86], [2.07, 5.99, 24.4], [4.15, 2.4, 24.4], [-2.07, 5.99, 24.4], [0.0, 2.4, 24.4], [6.22, 1.2, 25.51], [4.13, 4.78, 25.15], [2.07, 1.22, 25.15], [0.02, 4.78, 25.14], [6.23, 1.2, 28.22], [4.15, 4.8, 27.65], [2.09, 1.2, 27.65], [0.01, 4.77, 27.64], [2.07, 5.79, 28.81], [3.99, 2.5, 28.81], [-2.06, 5.98, 27.89], [0.18, 2.48, 28.81], [2.08, 3.59, 30.18], [4.45, 1.56, 56.74], [6.23, 1.22, 55.01], [4.45, 1.56, 53.28], [6.22, 1.22, 49.91], [4.44, 1.56, 48.18], [6.22, 1.21, 46.45], [4.44, 1.56, 43.14], [6.22, 1.22, 41.41], [4.44, 1.56, 39.68], [-0.3, 0.87, 36.25], [6.23, 1.2, 34.52], [-0.29, 0.86, 32.79], [1.49, 0.54, 56.74], [3.27, 0.19, 55.01], [1.49, 0.53, 53.28], [3.26, 0.19, 49.91], [1.48, 0.53, 48.18], [3.26, 0.19, 46.45], [1.48, 0.53, 43.14], [3.26, 0.19, 41.41], [1.48, 0.53, 39.68], [0.9, 7.02, 36.25], [3.27, 0.17, 34.54], [0.89, 7.02, 32.79], [-0.29, 5.67, 56.74], [1.49, 5.33, 55.01], [-0.29, 5.67, 53.28], [1.48, 5.32, 49.91], [-0.3, 5.66, 48.18], [1.48, 5.32, 46.45], [-0.3, 5.67, 43.14], [1.48, 5.32, 41.41], [-0.3, 5.66, 39.68], [3.26, 4.97, 36.25], [1.49, 5.31, 34.52], [3.28, 4.98, 32.81], [2.68, 6.7, 56.74], [4.45, 6.35, 55.01], [2.68, 6.69, 53.28], [4.44, 6.35, 49.91], [2.66, 6.69, 48.18], [4.44, 6.35, 46.45], [2.66, 6.69, 43.14], [4.44, 6.35, 41.41], [2.67, 6.69, 39.68], [-2.07, 6.0, 36.27], [4.46, 6.35, 34.54], [-2.07, 6.0, 32.8], [5.05, 4.64, 56.74], [-1.48, 4.3, 55.01], [5.05, 4.64, 53.28], [-1.48, 4.3, 49.91], [5.04, 4.64, 48.18], [-1.49, 4.29, 46.45], [5.04, 4.64, 43.14], [-1.48, 4.3, 41.41], [5.04, 4.64, 39.68], [0.3, 3.94, 36.25], [-1.48, 4.29, 34.54], [0.28, 3.95, 32.81], [-0.88, 2.59, 56.74], [0.9, 2.25, 55.01], [-0.88, 2.59, 53.28], [0.89, 2.24, 49.91], [-0.89, 2.58, 48.18], [0.89, 2.24, 46.45], [-0.89, 2.59, 43.14], [0.89, 2.24, 41.41], [-0.89, 2.58, 39.68], [2.67, 1.89, 36.25], [0.89, 2.23, 34.52], [2.68, 1.87, 32.81], [2.08, 3.62, 56.74], [3.86, 3.27, 55.01], [2.08, 3.61, 53.28], [3.85, 3.27, 49.91], [2.07, 3.61, 48.18], [3.85, 3.27, 46.45], [2.07, 3.61, 43.14], [3.85, 3.27, 41.41], [2.07, 3.61, 39.68], [5.63, 2.91, 36.25], [3.86, 3.26, 34.52], [5.63, 2.92, 32.79]], "largest_force_eV_per_A": 0.019}, "notes_on_the_results": {"warnings": ["The slab of CdS carries a field, by which its levels are put 0.17 eV higher at the interface than in its middle. The values are less sure for that.", "In the slab of WSe₂, the elements' potentials have shifted from the bulk's by amounts that differ by 0.31 eV, and their mean places its edges.", "In r²SCAN's narrower gaps the two crystals' bands overlap, so charge that passes between them may make the offsets too small.", "The interface has rearranged, moving an atom of S in CdS by 2.6 Å and an atom of Se in WSe₂ by 1.8 Å. The work includes that, and another search could end elsewhere."]}, "run_times": ["structure search with the learned potential PET-MAD and D3 (140 atoms): 269 s on 16 vCPUs (AMD EPYC).", "r²SCAN+rVV10 potentials and edges of a bulk crystal in our DFT code, 2 runs (4 to 6 atoms): 5 to 6 s each on 16 vCPUs (AMD EPYC, Intel Xeon).", "HSE06 band edges of a bulk crystal in our DFT code, 2 runs (4 to 6 atoms): 15 to 23 s each on 16 vCPUs (AMD EPYC, Intel Xeon).", "r²SCAN+rVV10 relaxation of a slab in our DFT code, 3 runs (56 to 140 atoms): 67 to 332 s each on 16 vCPUs (AMD EPYC, Intel Xeon).", "r²SCAN+rVV10 single point of a slab in our DFT code, 3 runs (56 to 140 atoms): 59 to 423 s each on 16 vCPUs (AMD EPYC)."]}